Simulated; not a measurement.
{"series": "Pairs of an interstitial F with a defect between the sites in silicon, at the charge -1", "what_changes": "the partner", "about": "These values are gathered from the members' own records, and the series may have further members that aren't given here. A pair of members is compared in the methods that have both. The methods disagree on it if two put it in opposite orders, each by more than any stated margin, and it's otherwise too close to tell if one is within that margin. Signs are counted likewise. A percentage is null where the mean size is within the margin. Agreement between methods doesn't show that they're right.", "quantities": [{"quantity": "the relaxation volume with the Fermi level tied to the valence band's edge, in Å³", "methods_and_checks": ["Plane-wave PAW DFT, from supercells' stresses, with each method on its own lattice. Against measurements, and as a share of their mean size, HSE06 missed the volumes of 12 dopants in Si, Ge, GaAs and diamond by 20% on average, the pressure shifts of 16 levels in Si, Ge, GaAs and InP by 19%, and the traceless dipoles of 6 defects in Si and diamond by 26%, with every clear sign right. Most of those levels' shifts are largely the band's own. No other host was checked, and so no oxide or nitride."], "members": [{"member": "an interstitial C", "HSE06": 13.8, "DD-r²SCAN": 14.0, "r²SCAN": 14.1}, {"member": "an interstitial O", "HSE06": 14.2, "DD-r²SCAN": 14.3, "r²SCAN": 14.4}], "agreement": {"margin": 0.7, "all methods": {"on_each_member's_sign": {"agree": 2, "disagree": 0}, "on_each_pair's_order": {"agree": 0, "disagree": 0, "too_close_to_tell": 1}}, "DD-r²SCAN against HSE06": {"on_each_member's_sign": {"agree": 2, "disagree": 0}, "on_each_pair's_order": {"agree": 0, "disagree": 0, "too_close_to_tell": 1}, "mean_difference": 0.15, "mean_absolute_difference_as_percent_of_the_mean_size": 1.1, "mean_absolute_difference_in_changes_between_members_as_percent_of_their_mean_size": null}, "r²SCAN against HSE06": {"on_each_member's_sign": {"agree": 2, "disagree": 0}, "on_each_pair's_order": {"agree": 0, "disagree": 0, "too_close_to_tell": 1}, "mean_difference": 0.25, "mean_absolute_difference_as_percent_of_the_mean_size": 1.8, "mean_absolute_difference_in_changes_between_members_as_percent_of_their_mean_size": null}}}]}